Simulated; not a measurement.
{"property": "nucleation of a metal on a surface: a small cluster", "metal": "Fe", "atoms": 2, "substrate": "Si(111), with one H on each top Si atom", "series": ["Fe clusters on Si(111), with one H on each top Si atom, by the number of atoms", "Clusters of 2 atoms on Si(111), with one H on each top Si atom, by the metal", "Clusters of 2 Fe atoms, by the substrate"], "slab": "The slab was cut from the bulk crystal, with 3 bilayers and an H-capped back. The lowest bilayer and its H are held. Its cell has 72 atoms.", "method": "Plane-wave PAW DFT, with a dipole correction, a 2×2 k-mesh and 0.03 eV of Gaussian smearing, from which the energies are extrapolated to none. r²SCAN+rVV10 (cutoff 510 eV) chose the structures. PBEsol (510 eV) and rev-vdW-DF2 (510 eV) relaxed those again wherever they give a value, with no wider search. All are on r²SCAN+rVV10's lattice. HSE06+D3(BJ) (510 eV) gives single points on r²SCAN+rVV10's structures. In the DFT code each final energy had a search for lower electronic states with collinear spins, which doesn't try every magnetic order. There is no spin–orbit, zero-point or thermal term, and no vibrations were calculated. The free atom is in each method's lowest state, which needn't be the real atom's.", "search": "The learned potentials PET-MAD-S v1.6.0 and PET-OMat-S v1.0.0 (with D3) and a third one relaxed 486 random, grown and altered starts, some of them as deep as the lone adatom, and any that split or came within 4.3 Å of its periodic image was dropped. r²SCAN+rVV10 at 450 eV on a 1×1 k-mesh shifted off Γ began to relax 15 of their low structures, and went on with 7, of which 3 had the full settings. A potential also chose some of the relaxations' steps, but every structure here ends on DFT's own forces (at most 0.06 eV/Å, or 0.08 in the other relaxed methods). The lone adatom was relaxed from a structure that another search had found.", "definitions": "On the learned potentials most of this metal's clusters break bonds of this surface, so flat and heaped ones aren't compared. The energies are of the lowest structure that was met by relaxing clusters onto the surface, and include any reaction, so the binding against free atoms is only a lower bound. A positive binding is a gain.", "known_errors": "This method missed our own marks against measurements. In r²SCAN+rVV10, dimers' binding on metals had a median error of 47% (0.09 eV; always guessing the measured median gives 34%), too strong in 6 of 14, with the right sign in 10 of 11 changes over 0.1 eV. Lone atoms' binding, nearly all on metals, had a median error of 26% (0.53 eV; always guessing the measured median gives 15%), too strong in 21 of 26, with the right sign in 48 of 62 changes over 0.1 eV. Whether the flat cluster of six is the lower gave the observed wetting in 50 of 59 pairs, and wrongly said 'wets' in 9 and 'does not wet' in 0, while guessing that metals alone are wetted gets 50. No nitride, silica or passivated face was among these. A search of twice the effort from another seed, on 5 random pairs of this sort, ended over 0.1 eV lower for 3 of 10 structures and as much higher for 1 (by at most 0.6 eV, or 4% of that one's binding against free atoms).", "doubts": ["Some of these results are doubtful; see the notes after them."], "energies_eV": {"binding per atom, against lone adatoms": {"r²SCAN+rVV10": 0.08, "PBEsol": 0.09, "rev-vdW-DF2": 0.1, "HSE06+D3(BJ)": 0.09}, "energy per atom over the bulk metal": {"r²SCAN+rVV10": 1.6, "PBEsol": 1.21, "rev-vdW-DF2": 1.6}, "binding per atom, against free atoms": {"r²SCAN+rVV10": 3.29, "PBEsol": 4.44, "rev-vdW-DF2": 3.43, "HSE06+D3(BJ)": 2.18}}, "agreement_on_the_sign": {"binding per atom, against lone adatoms": "all 4 methods agree"}, "structures_in_r²SCAN+rVV10": {"surface_cell_ang": [[11.53, 0.0], [-5.77, 9.99]], "lowest": {"shape": "a line", "raised_atoms": 0, "distances_between_neighbours_ang": [2.57], "each_atom's_nearest_in_the_slab_ang": ["Si 2.36, Si 2.39, Si 2.41, Si 2.41, Si 2.65, Si 2.65", "Si 2.33, Si 2.40, Si 2.40, Si 2.42, Si 2.65, Si 2.65"], "heights_over_the_clean_slab's_highest_atom_but_H_ang": [-1.53, -2.4], "largest_move_of_a_slab_atom_but_H_ang": 0.11, "atoms'_Hirshfeld_moments_muB": [1.9, -1.9], "moment_of_the_cell_muB": 0.0, "highest_filled_and_lowest_empty_level_on_the_mesh_from_the_vacuum_eV": [-4.5, -3.62], "binding_within_the_cluster_lifted_off_and_frozen_eV": 1.61, "binding_of_that_frozen_cluster_to_the_slab_eV": 4.97, "distance_to_its_periodic_image_ang": 9.6, "atoms_from_its_middle_ang": ["Fe 1.05 -0.60 0.44", "Fe -1.05 0.60 -0.44"], "nearest_slab_atoms_ang": ["Si -2.96 1.71 -1.18", "Si 2.97 -1.72 1.21", "Si 0.97 -0.56 -1.95", "Si -0.98 -1.68 -1.17", "Si 0.97 1.68 -1.17", "Si -0.96 -1.68 1.20", "Si 0.98 1.68 1.20", "Si -0.96 0.56 1.98", "Si 0.99 -2.77 1.96", "Si 2.90 0.53 1.96", "Si -2.91 -0.54 -1.94", "Si -0.99 2.79 -1.94", "Si 2.90 -1.68 -1.15", "Si -2.89 1.67 1.19"]}}, "states_in_HSE06+D3(BJ)": {"lowest": {"moment_of_the_cell_muB": 0.0, "highest_filled_and_lowest_empty_level_on_the_mesh_from_the_vacuum_eV": [-4.6, -3.41]}, "clean slab": {"band_edges_from_the_vacuum_on_a_3x3_mesh_through_Gamma_eV": [-5.15, -3.44]}}, "lone_adatom": {"binding_against_the_free_atom_eV": {"r²SCAN+rVV10": 3.21, "PBEsol": 4.35, "rev-vdW-DF2": 3.33, "HSE06+D3(BJ)": 2.09}, "in_r²SCAN+rVV10": {"each_atom's_nearest_in_the_slab_ang": ["Si 2.36, Si 2.39, Si 2.39, Si 2.39, Si 2.70, Si 2.70"], "heights_over_the_clean_slab's_highest_atom_but_H_ang": [-1.56], "largest_move_of_a_slab_atom_but_H_ang": 0.04, "bader_charge_e": 0.21, "atoms'_Hirshfeld_moments_muB": [1.9], "moment_of_the_cell_muB": 2.0, "highest_filled_and_lowest_empty_level_on_the_mesh_from_the_vacuum_eV": [-4.52, -3.7]}}, "free_atom's_unpaired_electrons": {"r²SCAN+rVV10": 4.0, "PBEsol": 4.0, "rev-vdW-DF2": 4.0, "HSE06+D3(BJ)": 4.0}, "bulk_metal_cohesive_energy_eV": {"r²SCAN+rVV10": 4.88, "PBEsol": 5.66, "rev-vdW-DF2": 5.03}, "clean_slab_in_r²SCAN+rVV10": {"band_edges_from_the_vacuum_on_a_3x3_mesh_through_Gamma_eV": [-4.92, -3.63]}, "notes_on_the_results": {"doubts": ["The lone adatom lies 1.6 Å below the slab's highest atom but H, and so in the surface or a hollow of it.", "An atom of the lowest cluster lies 2.4 Å below the slab's highest atom but H, and so in the surface or a hollow of it.", "The cluster that the energies use lies wholly beneath the slab's top layer, so they say nothing of how the metal binds to this surface or wets it.", "On the learned potentials, bonds of the slab parted under 100% of the clusters of four that were let down on it. Such structures are many, so a lower one may well have been missed, for the lone adatom too."]}, "run_times": ["relaxations with a learned potential, and not DFT, 3 runs (73 to 74 atoms): 3 to 10 s each on one shared H100.", "search for a cluster's structures on the learned potential PET-MAD-S v1.6.0, 2 runs (73 to 74 atoms): 262 to 721 s each on 8 vCPUs (AMD EPYC, Intel Xeon).", "search for a cluster's structures on the learned potential PET-OMat-S v1.0.0, 2 runs (73 to 74 atoms): 200 to 394 s each on 8 vCPUs (AMD EPYC).", "r²SCAN+rVV10 points of a first look at a cluster, in the DFT code, 9 runs (73 to 74 atoms): 61 to 188 s each on 8 vCPUs (AMD EPYC, AMD EPYC 9755).", "r²SCAN+rVV10 points of a first look at a cluster (first steps chosen on PET-MAD-S v1.6.0, corrected to them), in the DFT code, 2 runs (73 to 74 atoms): 73 to 183 s each on 8 vCPUs (AMD EPYC, AMD EPYC 9755).", "r²SCAN+rVV10 points of a first look at a cluster (first steps chosen on PET-OMat-S v1.0.0, corrected to them), in the DFT code, 5 runs (73 to 74 atoms): 75 to 183 s each on 8 vCPUs (AMD EPYC, AMD EPYC 9755).", "r²SCAN+rVV10 points that relax a cluster, in the DFT code, 7 runs (73 to 74 atoms): 20 to 209 s each on 8 vCPUs (AMD EPYC, AMD EPYC 9755, Intel Xeon).", "r²SCAN+rVV10 points that relax a cluster, with the search for lower states, in the DFT code, 2 runs (74 atoms): 255 to 623 s each on 16 vCPUs (AMD EPYC, Intel Xeon 6975P-C).", "search for a cluster's structures at the lone adatom's depth, on the learned potential PET-MAD-S v1.6.0, 2 runs (74 atoms): 83 to 101 s each on 16 vCPUs (AMD EPYC).", "search for a cluster's structures at the lone adatom's depth, on the learned potential PET-OMat-S v1.0.0, 2 runs (74 atoms): 67 to 76 s each on 16 vCPUs (AMD EPYC).", "r²SCAN+rVV10 points of a first look at a cluster (first steps chosen on PET-MAD-S v1.6.0, corrected to them), in the DFT code, 3 runs (74 atoms): 17 to 43 s each on one H100.", "r²SCAN+rVV10 points of a first look at a cluster (first steps chosen on PET-OMat-S v1.0.0, corrected to them), in the DFT code, 3 runs (74 atoms): 16 to 34 s each on one H100.", "r²SCAN+rVV10 points that relax a cluster (first steps chosen on PET-MAD-S v1.6.0, corrected to them), in the DFT code, 3 runs (74 atoms): 35 to 46 s each on one H100.", "r²SCAN+rVV10 points that relax a cluster, with the search for lower states (first steps chosen on PET-MAD-S v1.6.0, corrected to them), in the DFT code (74 atoms): 68 s on one H100.", "PBEsol points that relax a cluster, with the search for lower states (first steps chosen on PET-MAD-S v1.6.0, corrected to them), in the DFT code (74 atoms): 22 s on one H100.", "rev-vdW-DF2 points that relax a cluster, with the search for lower states (first steps chosen on PET-MAD-S v1.6.0, corrected to them), in the DFT code (74 atoms): 52 s on one H100.", "HSE06+D3(BJ) single point of a cluster on its slab, with the search for lower states, in the DFT code, 2 runs (73 to 74 atoms): 34 to 39 s each on one H100.", "r²SCAN+rVV10 single points of a cluster lifted off its slab, with the search for lower states, in the DFT code (2 atoms): 28 s on one H100.", "r²SCAN+rVV10 relaxation of a clean slab (72 atoms): 62 s on 16 vCPUs (AMD EPYC).", "test of whether clusters break a slab's bonds, on the learned potential PET-MAD-S v1.6.0 (76 atoms): 224 s on 4 vCPUs (AMD EPYC).", "test of whether clusters break a slab's bonds, on the learned potential PET-OMat-S v1.0.0 (76 atoms): 167 s on 4 vCPUs (AMD EPYC).", "drawing of a cluster's random starts, 5 runs (73 to 75 atoms): 2 to 5 s each on 4 vCPUs (AMD EPYC, Intel Xeon).", "r²SCAN+rVV10 points that relax a cluster (first steps chosen on PET-MAD-S v1.6.0, corrected to them), in the DFT code (73 atoms): 173 s on 8 vCPUs (AMD EPYC).", "r²SCAN+rVV10 points that relax a cluster, with the search for lower states (first steps chosen on PET-MAD-S v1.6.0, corrected to them), in the DFT code (73 atoms): 147 s on 16 vCPUs (AMD EPYC).", "PBEsol relaxation of a clean slab, 2 runs (72 atoms): 11 to 63 s each on 16 vCPUs (AMD EPYC).", "PBEsol points that relax a cluster, with the search for lower states (first steps chosen on PET-MAD-S v1.6.0, corrected to them), in the DFT code (73 atoms): 225 s on 16 vCPUs (Intel Xeon).", "rev-vdW-DF2 relaxation of a clean slab, 2 runs (72 atoms): 18 to 55 s each on 16 vCPUs (AMD EPYC).", "rev-vdW-DF2 points that relax a cluster, with the search for lower states (first steps chosen on PET-MAD-S v1.6.0, corrected to them), in the DFT code (73 atoms): 202 s on 16 vCPUs (Intel Xeon).", "HSE06+D3(BJ) single point of a cluster on its slab, with the search for lower states, in the DFT code (73 atoms): 1,086 s on 32 vCPUs (Intel Xeon).", "r²SCAN+rVV10 points that relax a cluster, with the search for lower states, in the DFT code (73 atoms): 14 s on one H100.", "PBEsol points that relax a cluster, with the search for lower states, in the DFT code (73 atoms): 25 s on one H100.", "rev-vdW-DF2 points that relax a cluster, with the search for lower states, in the DFT code (73 atoms): 16 s on one H100.", "r²SCAN+rVV10 single point of a clean slab, with the search for lower states, in the DFT code (72 atoms): 60 s on 16 vCPUs (AMD EPYC).", "r²SCAN+rVV10 states of a free atom in the DFT code (1 atoms): 74 s on 8 vCPUs (AMD EPYC).", "r²SCAN+rVV10 relaxation of a bulk metal in the DFT code (1 atoms): 10 s on 8 vCPUs (AMD EPYC).", "r²SCAN+rVV10 single point of a clean slab, for its band edges, in the DFT code (72 atoms): 10 s on one H200.", "PBEsol single point of a clean slab, with the search for lower states, in the DFT code (72 atoms): 51 s on 16 vCPUs (AMD EPYC).", "PBEsol states of a free atom in the DFT code (1 atoms): 42 s on 8 vCPUs (AMD EPYC).", "PBEsol relaxation of a bulk metal in the DFT code (1 atoms): 9 s on 8 vCPUs (AMD EPYC).", "rev-vdW-DF2 single point of a clean slab, with the search for lower states, in the DFT code (72 atoms): 53 s on 16 vCPUs (AMD EPYC).", "rev-vdW-DF2 states of a free atom in the DFT code (1 atoms): 270 s on 8 vCPUs (AMD EPYC).", "rev-vdW-DF2 relaxation of a bulk metal in the DFT code (1 atoms): 11 s on 8 vCPUs (AMD EPYC).", "HSE06+D3(BJ) single point of a clean slab, with the search for lower states, in the DFT code (72 atoms): 27 s on one H200.", "HSE06+D3(BJ) states of a free atom in the DFT code (1 atoms): 283 s on 8 vCPUs (Intel Xeon).", "HSE06+D3(BJ) single point of a clean slab, for its band edges, in the DFT code (72 atoms): 11 s on one H100."]}